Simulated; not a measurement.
{"property": "segregation of a dopant, solute or vacancy to a planar fault", "host": "BN", "host_structure": "zinc-blende", "fault": "intrinsic stacking fault on (1 1 1)", "guest": "Al on a site of B, neutral", "series": ["Guests on sites of B at the intrinsic stacking fault on (1 1 1) in zinc-blende BN"], "definition": "A segregation energy is that of the cell with the guest at a site, less that with it at the reference, 10.7 Å from the fault's middle. A negative one means that the fault binds the guest. The record is for this charge alone, which needn't be the stable one.", "method": "r²SCAN, with plane waves and PAW, in a fixed periodic cell of 264 sites, in which the faults lie 23 Å apart and the guest 8.8 Å from its images. The learned potential PET-MAD, which knows no charge, relaxed 24 starts, with the guest or its neighbours pushed off each site. r²SCAN relaxed every atom, from each ideal site, shaken and without symmetry. The plane waves faded out smoothly about a cutoff of 510 eV, with Gaussian smearing of 0.01 eV, and energies are taken to zero width. The k-mesh was 3×3×1, shifted off Γ. The DFT code's search for lower electronic states ran on each final structure, and included magnetic ones. HSE06 and PBEsol repeated the main sites as single points on r²SCAN's structures, at 480 and 480 eV. The structures were scaled by 0.999 for PBEsol, which brings the pure host to that functional's own volume. There is no spin–orbit coupling, and no vibration or temperature. Neighbours are listed out to 1.91 Å, or to 1.22 times the nearest one's distance if that is more.", "known_errors": "No segregation energy has been checked against a measurement. Wider or longer cells moved ten guests' energies by 0.003 eV (3%) on average, and at most by 0.019. A search with about three times the starts, and harder shakes, changed one of 32 cases drawn at random by over 0.01 eV: an interstitial H, by 0.08. None of those guests had a lone pair.", "segregation_energy_on_the_site_nearest_the_fault's_middle_eV": {"r2SCAN": -0.324, "HSE06": -0.317, "PBEsol": -0.311}, "agreement": "The methods agree on the sign. They span 0.013, or 4% of their mean size.", "sites": [{"height_ang": 0.26, "segregation_energy_eV": {"r2SCAN": -0.324, "HSE06": -0.317, "PBEsol": -0.311}, "r2SCAN": {"without_the_guest": {"stacking": "hexagonal", "neighbours_ang": "3 N at 1.566, 1 N at 1.574", "bader_charge_e": 2.26}, "neighbours_ang": "3 N at 1.755, 1 N at 1.767", "move_off_the_site_ang": 0.02, "bader_charge_e": 2.52, "gap_on_a_mesh_that_misses_the_band_edges_eV": 5.32}}, {"height_ang": -1.84, "segregation_energy_eV": {"r2SCAN": -0.1, "HSE06": -0.099, "PBEsol": -0.098}, "r2SCAN": {"without_the_guest": {"stacking": "hexagonal", "neighbours_ang": "3 N at 1.564, 1 N at 1.575", "bader_charge_e": 2.26}, "neighbours_ang": "4 N at 1.751", "move_off_the_site_ang": 0.01, "bader_charge_e": 2.51, "gap_on_a_mesh_that_misses_the_band_edges_eV": 5.3}}, {"height_ang": 2.36, "segregation_energy_eV": {"r2SCAN": -0.22}, "r2SCAN": {"without_the_guest": {"stacking": "cubic", "neighbours_ang": "4 N at 1.564", "bader_charge_e": 2.27}, "neighbours_ang": "3 N at 1.752, 1 N at 1.764", "move_off_the_site_ang": 0.03, "bader_charge_e": 2.52, "gap_on_a_mesh_that_misses_the_band_edges_eV": 5.32}}, {"height_ang": -3.93, "segregation_energy_eV": {"r2SCAN": 0.013}, "r2SCAN": {"without_the_guest": {"stacking": "cubic", "neighbours_ang": "4 N at 1.563", "bader_charge_e": 2.26}, "neighbours_ang": "4 N at 1.747", "move_off_the_site_ang": 0.0, "bader_charge_e": 2.51, "gap_on_a_mesh_that_misses_the_band_edges_eV": 5.28}}, {"height_ang": -10.18, "segregation_energy_eV": {"r2SCAN": 0.0}, "r2SCAN": {"without_the_guest": {"stacking": "cubic", "neighbours_ang": "4 N at 1.563", "bader_charge_e": 2.26}, "neighbours_ang": "4 N at 1.748", "move_off_the_site_ang": 0.0, "bader_charge_e": 2.51, "gap_on_a_mesh_that_misses_the_band_edges_eV": 5.27}}, {"height_ang": 10.7, "role": "the reference", "stands_at_eV": 0.0, "r2SCAN": {"without_the_guest": {"stacking": "cubic", "neighbours_ang": "4 N at 1.563", "bader_charge_e": 2.26}, "neighbours_ang": "4 N at 1.748", "move_off_the_site_ang": 0.0, "bader_charge_e": 2.51, "gap_on_a_mesh_that_misses_the_band_edges_eV": 5.28}}], "change_in_the_fault's_energy_for_each_percent_of_those_sites_mJ_per_m2": {"about": "It's an estimate for dilute guests spread at random, with no segregation. One part sums the energies on the 4 atomic planes of B nearest the fault, and is uncertain by about 0.6, from the reference alone. The other is from the fault's own stress, as each per cent changes the lattice by +0.235%, taken as alike along all axes.", "r2SCAN": -11.5, "its_parts": {"from_the_sites": -17.9, "from_the_lattice": 6.4}}, "relaxation_volume_at_the_reference_from_the_cell's_pressure_r2SCAN_ang3": 8.3, "clean_fault_r2SCAN": {"energy_mJ_per_m2": 208, "expansion_along_the_normal_ang": 0.037, "volume_for_each_site_ang3": 5.89}, "perfect_crystal_r2SCAN": {"space_group": "F-43m (216)", "unstrained_cell_to_which_the_indices_refer": {"a_ang": 3.61, "b_ang": 3.61, "c_ang": 3.61, "alpha": 90.0, "beta": 90.0, "gamma": 90.0}, "bulk_modulus_at_fixed_shape_and_sites_GPa": 391, "unstrained_gap_eV": 5.0}, "structures_r2SCAN": {"about": "The atoms are those nearest the guest, in Å from it, with z along the fault's normal.", "cell_ang": [[7.657, -4.421, 0.0], [0.0, 8.842, 0.0], [0.0, 0.0, 22.962]], "at_a_height_of_0.26_ang": ["Al 0.000 0.000 0.000", "N -1.437 -0.830 -0.571", "N 0.000 1.660 -0.571", "N 1.437 -0.830 -0.571", "N 0.000 0.000 1.767", "N 0.000 0.000 -2.588", "B 1.280 2.259 0.011", "B 2.597 -0.021 0.011", "B -1.317 -2.238 0.011", "B 1.317 -2.238 0.011", "B -2.597 -0.021 0.011", "B -1.280 2.259 0.011", "B 0.000 1.523 -2.106", "B 1.319 -0.761 -2.106", "B -1.319 -0.761 -2.106", "B -1.285 -0.742 2.168", "B 0.000 1.484 2.168", "B 1.285 -0.742 2.168"], "at_the_reference": ["Al 0.000 0.000 0.000", "N 1.425 0.823 -0.590", "N 0.000 -1.645 -0.590", "N -1.425 0.823 -0.590", "N 0.000 0.000 1.750", "B 1.313 2.237 -0.017", "B 2.594 0.018 -0.017", "B -1.281 -2.256 -0.017", "B 1.281 -2.256 -0.017", "B -2.594 0.018 -0.017", "B -1.313 2.237 -0.017", "B -1.285 -0.742 2.134", "B 1.285 -0.742 2.134", "B 0.000 1.484 2.134", "B 1.312 0.757 -2.120", "B 0.000 -1.515 -2.120", "B -1.312 0.757 -2.120"]}, "run_times": ["r²SCAN relaxation of the perfect crystal, in the DFT code (2 atoms): 6 s on 8 vCPUs (AMD EPYC).", "r²SCAN relaxation of a fault, with single points of it and of the perfect crystal, in the DFT code (22 atoms): 34 s on 16 vCPUs (AMD EPYC).", "a search of a guest's sites and forms on the learned potential PET-MAD (264 atoms): 277 s on 16 vCPUs (AMD EPYC).", "r²SCAN runs of the wide cell without a guest, in the DFT code, 2 runs (264 atoms): 18 to 66 s each on 16 vCPUs (AMD EPYC, Intel Xeon).", "r²SCAN relaxation and single point of a guest at one site, in the DFT code, 6 runs (264 atoms): 170 to 573 s each on 16 vCPUs (AMD EPYC, Intel Xeon).", "HSE06 single points on r²SCAN's structures, in the DFT code (264 atoms): 53 s on one H100.", "PBEsol search for the perfect crystal's volume, in the DFT code (2 atoms): 4 s on 8 vCPUs (AMD EPYC).", "PBEsol single points on r²SCAN's structures, in the DFT code, 3 runs (264 atoms): 181 to 210 s each on 16 vCPUs (Intel Xeon)."]}